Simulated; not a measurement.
{"formula": "CuCrSe4", "space_group": "P2_1/c", "property": "altermagnetism and spin splitting", "method": {"name": "r²SCAN", "program": "dft", "known_error": "Its classing of a given order agreed with a second analysis for all 137 antiferromagnets in our tests, so it is as sure as the calculated order and structure."}, "notes": ["The remaining notes are on the crystal's structure and ground state.", "Without a U, r²SCAN can turn an insulating sulfide or selenide with moments into a metal, as r²SCAN did GaV₄S₈ in our tests, though most such metals had no gap in HSE06 either.", "r²SCAN can give a metal moments that are too large, or that the real one lacks, and can choose the wrong order."], "values": {"is_altermagnet": false, "largest_spin_moment_within_a_sphere_μB": 2.86, "best_other_order_less_best_altermagnet_meV_per_magnetic_atom": -99}, "structure": {"cell": {"a": 6.174, "b": 6.133, "c": 6.12, "beta": 90.38}, "sites": [["Cu", "2a", 0, 0, 0], ["Cr", "2d", 0.5, 0, 0.5], ["Se", "4e", 0.1159, 0.107, 0.3867], ["Se", "4e", 0.3894, 0.6196, 0.3824]], "relaxed_in": "r²SCAN", "starting_structure": "a guess, made by putting other elements into another crystal's structure, and relaxing or resizing it with learned potentials"}, "ground_state": {"method": "r²SCAN", "program": "dft", "energy_above_hull_meV_per_atom": 58, "magnetic_order": "antiferromagnetic"}, "notes_on_the_results": {"notes": ["In the calculated order, spins are parallel out to 6.13 Å, and opposed in all of the Cr–Cr pairs at 6.17 Å and in all at 7.53 Å. The real crystal's pattern can be another.", "It isn't an altermagnet, since a translation takes one spin's atoms to the other's, which makes the two spins' bands the same at every k-point. Of the orders that were searched, the best altermagnet lies 99 meV per Cr higher. That compares the best order of each sort on the structure and k-points of the search's rougher runs, and so leaves out what each gains by relaxing."]}}